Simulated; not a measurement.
{"series": "Adsorption of MeOH on F-ended (0001) faces of semiconductors", "what_changes": "the compound", "about": "These values are gathered from the members' own records, and the series may have further members that aren't given here. A pair of members is compared in the methods that have both. The methods disagree on it if two put it in opposite orders, each by more than any stated margin, and it's otherwise too close to tell if one is within that margin. Signs are counted likewise. A percentage is null where the mean size is within the margin. Agreement between methods doesn't show that they're right.", "quantities": [{"quantity": "adsorption energy, in eV", "methods_and_checks": ["Plane-wave PAW DFT, with one adsorbate in a periodic slab's cell. A learned potential proposed the poses, r²SCAN+rVV10 relaxed the best, and the other functionals took its lowest structure, which they relaxed again on metals and left as it was elsewhere, so another form may be lower in them. Each value is for the lowest structure found in which the adsorbate stays whole, counted from the clean slab and the free adsorbate, and is negative for binding. A member that reacted in every start, or in effect in its lowest structure, is missing. Reactions weren't searched for and no barrier was calculated, so a member with no remark on a lower product may be only metastable too. Members can also differ in their cell, as each one's coverage shows, and unlike surfaces in their slab's thickness and in how fully they're ended."], "members": [{"member": "AlN(0001), with three F for every four top Al atoms", "note": "1.0 per nm²; O bonded to the surface's Al at 1.84 Å, hydrogen-bonded, with 3 Al–F bonds of the slab opened; its class is unchecked against measurements", "r²SCAN+rVV10": -2.5, "rev-vdW-DF2": -2.22, "RPBE-D3": -2.17, "HSE06-D3": -2.46, "ωB97M-V": -2.39}, {"member": "GaN(0001), with three F for every four top Ga atoms", "note": "1.0 per nm²; O bonded to the surface's Ga at 1.92 Å, hydrogen-bonded, with 3 Ga–F bonds of the slab opened; its class is unchecked against measurements", "r²SCAN+rVV10": -1.98, "rev-vdW-DF2": -1.73, "RPBE-D3": -1.69, "HSE06-D3": -2.0, "ωB97M-V": -1.93}, {"member": "fluorinated wurtzite ZnO(0001), with 5.6 bridging F per nm²", "note": "0.9 per nm²; O bonded to the surface's Zn at 2.01 Å, hydrogen-bonded, with 4 Zn–F bonds of the slab opened; its class is unchecked against measurements", "r²SCAN+rVV10": -1.26, "rev-vdW-DF2": -1.13, "RPBE-D3": -1.16, "HSE06-D3": -1.25, "ωB97M-V": -1.16}], "agreement": {"margin": 0.05, "all methods": {"on_each_member's_sign": {"agree": 3, "disagree": 0}, "on_each_pair's_order": {"agree": 3, "disagree": 0}}, "rev-vdW-DF2 against r²SCAN+rVV10": {"on_each_member's_sign": {"agree": 3, "disagree": 0}, "on_each_pair's_order": {"agree": 3, "disagree": 0}, "mean_difference": 0.22, "mean_absolute_difference_as_percent_of_the_mean_size": 11.5, "mean_absolute_difference_in_changes_between_members_as_percent_of_their_mean_size": 12.1}, "RPBE-D3 against r²SCAN+rVV10": {"on_each_member's_sign": {"agree": 3, "disagree": 0}, "on_each_pair's_order": {"agree": 3, "disagree": 0}, "mean_difference": 0.24, "mean_absolute_difference_as_percent_of_the_mean_size": 12.5, "mean_absolute_difference_in_changes_between_members_as_percent_of_their_mean_size": 18.5}, "HSE06-D3 against r²SCAN+rVV10": {"on_each_member's_sign": {"agree": 3, "disagree": 0}, "on_each_pair's_order": {"agree": 3, "disagree": 0}, "mean_difference": 0.01, "mean_absolute_difference_as_percent_of_the_mean_size": 1.2, "mean_absolute_difference_in_changes_between_members_as_percent_of_their_mean_size": 4.8}, "ωB97M-V against r²SCAN+rVV10": {"on_each_member's_sign": {"agree": 3, "disagree": 0}, "on_each_pair's_order": {"agree": 3, "disagree": 0}, "mean_difference": 0.0867, "mean_absolute_difference_as_percent_of_the_mean_size": 4.5, "mean_absolute_difference_in_changes_between_members_as_percent_of_their_mean_size": 4.8}}}]}